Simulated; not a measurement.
{"step": "Si–H → H in one of that atom's back bonds, in a cell of charge −1", "site": "a dangling bond on Si, backed by three Si (a model of the Pb1 centre)", "place": "1.0 Å into the Si from interface 2, Si(001) under Si₄O₅N₂", "stack": "Si₄O₅N₂ on Si(001)", "series": ["H that leaves one passivated site, to end in a back bond (at H122, a dangling bond on Si, backed by three Si (a model of the Pb1 centre)) in a stack of Si₄O₅N₂ on Si(001), by the charge", "the step X–H → H in one of that atom's back bonds, in a cell of charge −1 (X is the site's own atom), at the dangling bonds in a stack of Si₄O₅N₂ on Si(001)"], "model": "The clean cell has 236 atoms and is 11.5 × 11.5 Å in the plane. It repeats 18 Å of Si and 11 Å of amorphous Si₄O₅N₂, with no vacuum. In the plane the Si has r²SCAN's lattice constant (a = 5.444 Å). The film is one small, fully bonded network of about 2.4 g/cm³, which stands in for the glass. The channel's atoms with one, two and three bonds to O or N number 4, 4 and 1 at interface 1, and 4, 5 and 3 at interface 2. The cell is one of 48 networks that were annealed by switching bonds under a model of springs, with six H atoms on chosen sorts of site. The learned potential PET-MAD relaxed the lowest, and r²SCAN chose among eight for a low energy, a clean gap, a small field in the channel and a usual density. The cell was aged until 47 anneals and pushes with PET-MAD proposed nothing that r²SCAN put 0.01 eV lower. r²SCAN then relaxed its atoms and its period. A real interface has many local structures, and this is only one.", "method": "Plane-wave PAW DFT, with waves that fade out about a cutoff of 510 eV and end at 561, the one k-point (¼, ¼, ¼) and 0.01 eV of Gaussian smearing. A model of springs sketched routes for this step, with its possible partners and the sides from which they meet. PET-MAD and another learned potential followed those, and proposed 3 routes. The meta-GGA r²SCAN took a single point at each one's top, and relaxed the ends of each, with all atoms free in a fixed lattice.", "no_result": "No barrier could be calculated, as no route that was tried had both two stable ends and a converged band.", "each_route_in_r²SCAN": ["Its end relaxed to the start's bonds, or most of the way.", "Its end relaxed to the start's bonds, or most of the way.", "Its end relaxed to the start's bonds, or most of the way."], "what_one_route's_ends_relaxed_to_in_r²SCAN": {"start": [{"atom": "H237", "bonds_angstrom": {"Si2": 1.472}}, {"atom": "Si2", "bonds_angstrom": {"H237": 1.472, "Si3": 2.327, "Si10": 2.331, "Si11": 2.345}, "bond_angles_degrees": [102.0, 104.5, 107.6, 109.6, 113.7, 118.0]}, {"atom": "Si10", "bonds_angstrom": {"Si4": 2.303, "Si22": 2.318, "Si19": 2.326, "Si2": 2.331}, "bond_angles_degrees": [103.4, 105.1, 105.5, 109.7, 114.6, 117.8]}], "end": [{"atom": "H237", "bonds_angstrom": {"Si2": 1.472}}, {"atom": "Si2", "bonds_angstrom": {"H237": 1.472, "Si3": 2.328, "Si10": 2.332, "Si11": 2.345}, "bond_angles_degrees": [102.1, 104.6, 107.6, 109.6, 113.7, 118.0]}, {"atom": "Si10", "bonds_angstrom": {"Si4": 2.303, "Si22": 2.318, "Si19": 2.326, "Si2": 2.332}, "bond_angles_degrees": [103.4, 105.1, 105.5, 109.7, 114.6, 117.8]}]}, "run_times": ["r²SCAN relaxation (236 atoms): 60 s on 16 vCPUs (AMD EPYC).", "r²SCAN single point with a search for lower states in the DFT code (236 atoms): 93 s on 16 vCPUs (AMD EPYC).", "sketches of the reaction's routes from a model of springs: 4 s on 2 vCPUs (AMD EPYC).", "searches for saddles and their ends with a learned potential, and not DFT (236 atoms): 14 s on one shared H100.", "search of the reaction's routes with the learned potential PET-MAD (236 atoms): 557 s on 16 vCPUs (AMD EPYC).", "r²SCAN single point, 3 runs (236 atoms): 65 to 145 s each on 16 vCPUs (AMD EPYC 9755, AMD EPYC 9R45).", "r²SCAN relaxation of a reaction's end in the DFT code, 4 runs (236 atoms): 144 to 393 s each on 16 vCPUs (AMD EPYC, AMD EPYC 9755, Intel Xeon).", "r²SCAN relaxation of a reaction's end in the DFT code (236 atoms): 18 s on one H100."]}